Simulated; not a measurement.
{"film": "amorphous InGaZnO₄ (cooled at 3 K/ps)", "defect": "one F in place of an O", "series": "F atoms in place of O in amorphous InGaZnO₄ (cooled at 3 K/ps), from site to site", "method": "Plane-wave PAW DFT in our DFT code, at the one k-point (¼, ¼, ¼) and at the film's own fixed lattice. r²SCAN found the structures, with the middle of a smooth cutoff at 330 eV in the searches and then at 540 eV. HSE06, DD-PBE0 and HISS are single points at those structures, at 510 eV. DD-PBE0 has 1/ε∞ = 0.275 of exact exchange, by the film's calculated ε∞, and HISS is a double range-separated hybrid. An even number of electrons was relaxed without spin, and then tested for a lower magnetic state in r²SCAN, but not in the hybrids. \"HSE06, relaxed\" is no single point, but has each structure converged again in HSE06. At each charge DFT relaxed starting structures about the site. Where a first round of those gave a form of the wanted sort, with an even number of electrons, a learned potential proposed more. The lowest form of that sort was taken, which needn't be the lowest in the cell. Where hops were searched, it then settled, step by step, into any lower minimum that it reaches with its charge kept, either over less than 0.2 eV or, if that minimum is no hop away, by a way no higher than its lowest hop. The film wasn't annealed about it. At +1 it's the ion F⁻ at the chosen O's site, or within 2.5 Å of it. At −1, r²SCAN searched for a form that traps two further electrons on metals, of which one lies within 4.2 Å of that site or of the ion. Where there is none, or the level (+1/−1) lies over the conduction edge, it's a shallow donor as far as this search shows, and any such trap is at most metastable. Its starts had the ion at or beside its site, so that form and level are for an ion that has had no time to diffuse away. Parting into a neutral vacancy and a distant ion is often lower, and is estimated apart, where both were calculated. That adds the vacancy's formation energy to that of the added ion that is its cell's lowest in r²SCAN, with no interaction or barrier. Charge 0 wasn't searched, since all three traps of one electron that we tested gave it to the band in a larger cell. A hop moves the defect by over 1.5 Å, or changes which anions are bonded to each other. It keeps its charge all the way, and in r²SCAN has a barrier back of at least 0.15 eV. Ways on which the charge leaves for a band weren't aimed at, and don't count. A move of under 2.5 Å counts only if the ion both loses a metal and gains one. Changing places with an O was hardly searched. A hop may only cross the void that it's in, and leaving that can take several times as much, so the lowest doesn't show how mobile it is. Its hops were aimed at places between the film's atoms. Most leave its own site vacant, though an O may move in. Those by way of a second vacancy, which may be far lower, weren't searched. A hop's barrier is r²SCAN's highest saddle over the start, with no zero-point energy or correction for images. Where it has several, those within 0.1 eV of that one were tested too, and some lower ones, as where its prefactor is large. Its rate adds the waiting time over any of them that lengthens the wait by a quarter or more in some method. An untested one may still be the slowest. A rate is along that one way, and counts no time in any minimum but the start. A hop's end may fall further. A single hop may be undone, so these aren't the activation energies of diffusion. Climbing-image nudged elastic bands (NEBs) ran towards the likeliest neighbouring minima. A saddle was sought at each hump, and any that converged was relaxed down both sides, until saddles, or NEBs with no hump, joined the two ends, or a few rounds had run. The lowest hops found are given, with each sort of end in turn. Rates are from harmonic transition-state theory with quantum modes and no thermal expansion, times Skodje and Truhlar's tunnelling factor for a parabolic barrier. A prefactor is one saddle's rate divided by exp(−barrier/kT), so it includes the zero-point energy, which the barrier leaves out. Every method's rate has r²SCAN's prefactor, in which any other mode within 15 cm⁻¹ of zero counts as 15. The modes are the whole cell's, at the lower cutoff. Structures and charges are r²SCAN's. A way that was still unjoined after a few rounds of NEBs was dropped, unless those put it under every joined hop, in which case more were run. In, Ga and Zn count as bonded to O, F or N within 2.65, 2.35 and 2.5 Å, and to Cl within 0.35 more. Two anions are bonded within 2.1 Å, or 2.3 with Cl. A metal's count of O leaves out an added O₂. Its bond to O is broken or made if it passes that length by 0.15 Å on both sides.", "film's_making": "The film is modelled by 8 cubic, periodic and stoichiometric cells of 168 atoms, with no surface and no hydrogen of their own. A learned potential cooled each from a melt, at 3 K/ps from 1,900 to 700 K, at no pressure. r²SCAN relaxed the cells to zero pressure, though a cube keeps a shear stress of about 1 GPa, and aged them: it put a vacancy (neutral, and +2) or a proton at each O, or a hydride beside each metal atom, relaxed, undid that and relaxed again, and kept any form that was over 0.04 eV lower with no O–O or metal–metal bond. A wider search can still find lower ones. A sputtered or ALD film isn't made so, and its structure may differ.", "known_errors": "At 14 sites of seven such defects in two compositions, r²SCAN's search was repeated with about twice the starts and paths. Two, of F and Cl in an O's place, found lower starts and hadn't ended. Of the others' 14 lowest barriers, eight stayed within 0.05 eV, and six fell, by 3 to 23%, so a lower hop is often missed. Converged again in cells four times as large, in r²SCAN at the lower cutoff, 13 barriers moved by 0.06 eV (root mean square; 4% of their mean), and one of them by about 20%. Another, which moves 26 atoms, didn't converge there. At the same structures, 94 r²SCAN barriers, none of them O₂'s, differed in VASP by 0.05 eV (root mean square; 4% of their mean), and the oxide ion's by 9%. Against the RPA at the same structures, 131 barriers of F, Cl, N₂ and the oxide ion differed by 8% in r²SCAN, 4% in HSE06, 5% in DD-PBE0 and 14% in HISS (root mean squares, over their mean of 1.3 eV). These defects' prefactors weren't tested, and nor was the harmonic approximation.", "lab_check": "We know of no measured barrier or rate that is surely this defect's, so these values are unchecked.", "cell": {"atoms": "In24 Ga24 Zn24 O96", "side_Å": 12.8, "film's_density_g/cm³": 5.88}, "site": "cell 8, site 93 (In2GaZn), an O that was chosen at random, apart from its cell's others", "charges": [{"charge": "+1", "start": {"it_is": "a fluoride ion", "its_anions": [{"atom": "F", "its_metals_(and_how_many_O_each_has)": "Ga at 1.93 Å (3 O), Zn at 2.10 Å (3 O), In at 2.40 Å (5 O), In at 2.53 Å (5 O)", "Bader_charge_e": -0.81}]}, "search": "18 relaxations at neighbouring places, 13 NEBs and 15 saddles, some of which may be the same", "hops": [{"hop": "F moves to another place", "its_move_Å": 2.76, "its_metals": {"kept": "In2", "lost": "GaZn", "gained": "Zn"}, "from_its_site_at_the_start_and_the_end_Å": [0.3, 2.7], "an_O_ends_within_1_Å_of_where_it_was": true, "saddles_on_the_way": 2, "film's_change": {"furthest_move": "F by 2.76 Å", "move_over_0.5_Å": "1 F, 4 O, 1 Ga, 1 In and 1 Zn", "bonds_broken": "2 In–O and 1 Zn–O", "bonds_made": "3 In–O, 1 Ga–O and 2 Zn–O"}, "saddle": {"its_unstable_mode_moves_most": "O", "its_anions": [{"atom": "F", "its_metals_(and_how_many_O_each_has)": "Zn at 2.16 Å (3 O), In at 2.28 Å (4 O), In at 2.44 Å (5 O)", "Bader_charge_e": -0.81}], "moving_O's_metals": "Ga at 1.82 Å (4 O), In at 2.09 Å (5 O), In at 2.57 Å (6 O)", "atoms_within_3.5_Å_of_the_moving_O_xyz": "O 0.00 0.00 0.00; Ga 1.38 -0.14 -1.18; In -1.97 -0.27 -0.62; In -0.97 0.03 2.38; F -0.62 0.67 -2.42; Zn -0.29 2.35 -1.10; O -1.92 1.41 1.10; O 2.68 0.93 -0.27; O -2.17 -1.47 1.15; O 2.30 -1.66 -0.84; O 0.72 2.91 0.41; O -2.02 -1.52 -2.26", "imaginary_wavenumber_cm⁻¹": 105}, "end": {"it_is": "a fluoride ion", "its_anions": [{"atom": "F", "its_metals_(and_how_many_O_each_has)": "In at 2.16 Å (4 O), Zn at 2.29 Å (5 O), In at 2.43 Å (5 O)", "Bader_charge_e": -0.81}]}, "end_over_the_start_eV": {"r²SCAN": 0.21, "HSE06": 0.22, "DD-PBE0": 0.21, "HISS": 0.2, "HSE06, relaxed": 0.2}, "barrier_eV": {"r²SCAN": 0.68, "HSE06": 0.7, "DD-PBE0": 0.71, "HISS": 0.72, "HSE06, relaxed": 0.7}, "barrier's_range_across_methods": {"eV": 0.05, "percent_of_their_mean": 7}, "zero-point_change_eV": -0.01, "rates": {"100 °C": {"prefactor_THz": 4.9, "log10_of_the_rate_per_second": {"r²SCAN": 3.6, "HSE06": 3.2, "DD-PBE0": 3.2, "HISS": 2.9, "HSE06, relaxed": 3.2}, "range_in_decades": 0.6}, "250 °C": {"prefactor_THz": 4.8, "log10_of_the_rate_per_second": {"r²SCAN": 6.2, "HSE06": 5.9, "DD-PBE0": 5.9, "HISS": 5.7, "HSE06, relaxed": 5.9}, "range_in_decades": 0.5}, "400 °C": {"prefactor_THz": 4.7, "log10_of_the_rate_per_second": {"r²SCAN": 7.6, "HSE06": 7.4, "DD-PBE0": 7.4, "HISS": 7.3, "HSE06, relaxed": 7.4}, "range_in_decades": 0.4}}}], "barriers_of_the_other_hops_that_were_found,_in_r²SCAN_at_the_lower_cutoff_eV": [2.91], "notes": ["r²SCAN's search also met a minimum 1.06 eV under the start, with the defect 3.1 Å away and 3 of the atoms moved by over 0.5 Å."]}], "note_on_the_runs": "A run of rough relaxations has up to four, with the time of all and the steps of the longest.", "run_times": ["rough r²SCAN relaxations of a search, in our DFT code, 5 runs (168 atoms): 593 to 1,277 s each on 4 vCPUs (AMD EPYC, Intel Xeon).", "rough r²SCAN bands, with their saddles and descents, in our DFT code, 13 runs (168 atoms): 264 to 7,246 s each on 4 vCPUs (AMD EPYC, Intel Xeon).", "r²SCAN saddle search and single point, in our DFT code (168 atoms): 226 s on 8 vCPUs (AMD EPYC).", "single points in HSE06, DD-PBE0, HISS, with the search for lower states, in our DFT code, 2 runs (168 atoms): 41 to 45 s each on one H100.", "HSE06 saddle search and single point, in our DFT code (168 atoms): 27 s on one H100.", "r²SCAN relaxation and single point, in our DFT code (168 atoms): 587 s on 8 vCPUs (Intel Xeon).", "HSE06 relaxation and single point, in our DFT code (168 atoms): 42 s on one H100.", "the whole cell's rough r²SCAN force constants, by finite differences, in our DFT code, 2 runs (168 atoms): 207 to 210 s each on one H100."]}